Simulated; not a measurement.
{"property": "segregation of a dopant, solute or vacancy to a planar fault", "host": "CdS", "host_structure": "wurtzite", "fault": "I2 stacking fault on (0 0 0 1)", "guest": "Ca on a site of Cd, neutral", "series": ["Guests on sites of Cd at the I2 stacking fault on (0 0 0 1) in wurtzite CdS"], "definition": "A segregation energy is that of the cell with the guest at a site, less that with it at the reference, 13.1 Å from the fault's middle. A negative one means that the fault binds the guest. The record is for this charge alone, which needn't be the stable one.", "method": "r²SCAN, with plane waves and PAW, in a fixed periodic cell of 192 sites, in which the faults lie 27 Å apart and the guest 14.4 Å from its images. The learned potential PET-MAD, which knows no charge, relaxed 20 starts, with the guest or its neighbours pushed off each site. r²SCAN relaxed every atom, from each ideal site, shaken and without symmetry. The plane waves faded out smoothly about a cutoff of 390 eV, with Gaussian smearing of 0.01 eV, and energies are taken to zero width. The k-mesh was 2×2×1, shifted off Γ. The DFT code's search for lower electronic states ran on each final structure, and included magnetic ones. HSE06 and PBEsol repeated the main sites as single points on r²SCAN's structures, at 300 and 300 eV. The structures were scaled by 0.991 for PBEsol, which brings the pure host to that functional's own volume. There is no spin–orbit coupling, and no vibration or temperature. Neighbours are listed out to 3.10 Å, or to 1.22 times the nearest one's distance if that is more.", "known_errors": "No segregation energy has been checked against a measurement. Wider or longer cells moved ten guests' energies by 0.003 eV (3%) on average, and at most by 0.019. A search with about three times the starts, and harder shakes, changed one of 32 cases drawn at random by over 0.01 eV: an interstitial H, by 0.08. None of those guests had a lone pair.", "segregation_energy_on_the_site_nearest_the_fault's_middle_eV": {"r2SCAN": 0.03, "HSE06": 0.028, "PBEsol": 0.032}, "agreement": "The methods agree on the sign. They span 0.004, or 13% of their mean size.", "lowest_site_near_the_fault": {"height_ang": -2.97, "segregation_energy_eV": {"r2SCAN": 0.011, "HSE06": 0.01, "PBEsol": 0.014}}, "sites": [{"height_ang": 0.42, "segregation_energy_eV": {"r2SCAN": 0.03, "HSE06": 0.028, "PBEsol": 0.032}, "r2SCAN": {"without_the_guest": {"stacking": "cubic", "neighbours_ang": "3 S at 2.545, 1 S at 2.550", "bader_charge_e": 0.94}, "neighbours_ang": "3 S at 2.682, 1 S at 2.687", "move_off_the_site_ang": 0.0, "bader_charge_e": 1.52, "gap_on_a_mesh_that_misses_the_band_edges_eV": 2.21}}, {"height_ang": -2.97, "segregation_energy_eV": {"r2SCAN": 0.011, "HSE06": 0.01, "PBEsol": 0.014}, "r2SCAN": {"without_the_guest": {"stacking": "cubic", "neighbours_ang": "3 S at 2.544, 1 S at 2.550", "bader_charge_e": 0.94}, "neighbours_ang": "3 S at 2.679, 1 S at 2.700", "move_off_the_site_ang": 0.06, "bader_charge_e": 1.52, "gap_on_a_mesh_that_misses_the_band_edges_eV": 2.2}}, {"height_ang": 3.8, "segregation_energy_eV": {"r2SCAN": 0.021}, "r2SCAN": {"without_the_guest": {"stacking": "hexagonal", "neighbours_ang": "4 S at 2.547", "bader_charge_e": 0.94}, "neighbours_ang": "4 S at 2.683", "move_off_the_site_ang": 0.01, "bader_charge_e": 1.52, "gap_on_a_mesh_that_misses_the_band_edges_eV": 2.21}}, {"height_ang": 10.57, "segregation_energy_eV": {"r2SCAN": 0.0}, "r2SCAN": {"without_the_guest": {"stacking": "hexagonal", "neighbours_ang": "4 S at 2.546", "bader_charge_e": 0.95}, "neighbours_ang": "3 S at 2.680, 1 S at 2.695", "move_off_the_site_ang": 0.05, "bader_charge_e": 1.52, "gap_on_a_mesh_that_misses_the_band_edges_eV": 2.2}}, {"height_ang": -13.12, "role": "the reference", "stands_at_eV": 0.0, "r2SCAN": {"without_the_guest": {"stacking": "hexagonal", "neighbours_ang": "4 S at 2.546", "bader_charge_e": 0.95}, "neighbours_ang": "3 S at 2.680, 1 S at 2.695", "move_off_the_site_ang": 0.05, "bader_charge_e": 1.52, "gap_on_a_mesh_that_misses_the_band_edges_eV": 2.2}}], "change_in_the_fault's_energy_for_each_percent_of_those_sites_mJ_per_m2": {"about": "It's an estimate for dilute guests spread at random, with no segregation. One part sums the energies on the 3 atomic planes of Cd nearest the fault, and is uncertain by about 0.2, from the reference alone. The other is from the fault's own stress, as each per cent changes the lattice by +0.066%, taken as alike along all axes.", "r2SCAN": 0.8, "its_parts": {"from_the_sites": 0.7, "from_the_lattice": 0.2}}, "relaxation_volume_at_the_reference_from_the_cell's_pressure_r2SCAN_ang3": 10.0, "clean_fault_r2SCAN": {"energy_mJ_per_m2": 12.5, "expansion_along_the_normal_ang": 0.011, "volume_for_each_site_ang3": 25.41}, "perfect_crystal_r2SCAN": {"space_group": "P6_3mc (186)", "unstrained_cell_to_which_the_indices_refer": {"a_ang": 4.164, "b_ang": 4.164, "c_ang": 6.765, "alpha": 90.0, "beta": 90.0, "gamma": 120.0}, "bulk_modulus_at_fixed_shape_and_sites_GPa": 60, "unstrained_gap_eV": 1.64}, "structures_r2SCAN": {"about": "The atoms are those nearest the guest, in Å from it, with z along the fault's normal.", "cell_ang": [[12.492, -7.212, 0.0], [0.0, 14.424, 0.0], [-2.082, -1.202, 27.071]], "at_a_height_of_0.42_ang": ["Ca 0.000 0.000 0.000", "S -2.192 -1.265 -0.888", "S -0.001 2.530 -0.888", "S 2.191 -1.265 -0.888", "S -0.001 0.000 2.687", "Cd 0.000 -2.427 3.431", "Cd -2.102 1.214 3.431", "Cd 2.101 1.214 3.432", "Cd -2.115 -1.221 -3.427", "Cd -0.001 2.441 -3.428", "Cd 2.095 3.649 -0.007", "Cd 2.113 -1.221 -3.428", "Cd 4.208 -0.010 -0.007", "Cd -2.113 -3.639 -0.008", "Cd 2.112 -3.640 -0.007", "Cd -4.209 -0.010 -0.008", "Cd -2.096 3.649 -0.007"], "at_the_reference": ["Ca 0.000 0.000 0.000", "S 2.206 1.274 -0.832", "S 0.000 -2.548 -0.833", "S -2.206 1.274 -0.832", "S 0.000 0.001 2.695", "S 0.000 0.001 -4.124", "Cd 2.118 1.224 -3.369", "Cd 0.000 -2.445 -3.369", "Cd -2.118 1.224 -3.369", "Cd 4.215 0.012 0.049", "Cd -2.098 -3.655 0.049", "Cd 2.098 -3.655 0.049", "Cd -4.215 0.012 0.049", "Cd -2.117 3.645 0.049", "Cd 2.117 3.645 0.049", "Cd -0.001 -2.417 3.465", "Cd 2.093 1.210 3.465", "Cd -2.094 1.210 3.465"]}, "run_times": ["r²SCAN relaxation of the perfect crystal, in the DFT code (4 atoms): 13 s on 8 vCPUs (AMD EPYC).", "r²SCAN relaxation of a fault, with single points of it and of the perfect crystal, in the DFT code (16 atoms): 48 s on 16 vCPUs (AMD EPYC).", "a search of a guest's sites and forms on the learned potential PET-MAD (192 atoms): 53 s on 16 vCPUs (Intel Xeon).", "r²SCAN runs of the wide cell without a guest, in the DFT code, 2 runs (192 atoms): 32 to 212 s each on 16 vCPUs (AMD EPYC, Intel Xeon).", "r²SCAN relaxation and single point of a guest at one site, in the DFT code, 5 runs (192 atoms): 417 to 617 s each on 16 vCPUs (AMD EPYC, Intel Xeon).", "HSE06 single points on r²SCAN's structures, in the DFT code (192 atoms): 2,023 s on 32 vCPUs (AMD EPYC).", "PBEsol search for the perfect crystal's volume, in the DFT code (4 atoms): 5 s on 8 vCPUs (AMD EPYC).", "PBEsol single points on r²SCAN's structures, in the DFT code, 3 runs (192 atoms): 239 to 920 s each on 16 vCPUs (AMD EPYC, Intel Xeon)."]}